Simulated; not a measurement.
{"formula": "Ba3FeIr2O9", "space_group": "P6_3/mmc", "property": "magnetic ground state among collinear orders", "method": {"name": "r²SCAN", "program": "The DFT code, and the DFT code for spin–orbit coupling, in r²SCAN's locally collinear form", "known_error": "On oxides and halides that come out as metals without a U in our tests, it told rightly whether a magnet has a net moment or is an antiferromagnet in 25 of 44, and gave moments to 32 of 38 that have no magnetic order. Its competing phases and elements may have used any of our builds. Put on one zero, their energies agreed within 0.13 meV per atom in nine of ten, but about one magnetic run in fifty ended in another state."}, "notes": ["The moments are spins alone, and a site's is that within a sphere whose radius is about 0.4 of its atom's shortest bond. That holds only a third to three quarters of a 4d or 5d ion's spin.", "A label such as O1 counts that element's sites, in the structure's order.", "The values with spin–orbit coupling rest on a further run, with no atom moved and the spins started along c. All the others leave it out.", "Without a U, r²SCAN can turn an insulating oxide or halide with moments into a metal.", "The magnetic orders were compared without spin–orbit coupling, which is strong on Ir, and can change which is lowest.", "r²SCAN can give a metal moments that are too large, or that the real one lacks, and can choose the wrong order."], "caution": "Some of these results are doubtful; see the notes after them.", "structure": {"cell": {"a": 5.738, "c": 14.255}, "sites": [["Ba", "2b", 0, 0, 0.25], ["Ba", "4f", "1/3", "2/3", 0.0872], ["Fe", "2a", 0, 0, 0], ["Ir", "4f", "1/3", "2/3", 0.6558], ["O", "6h", 0.514, 0.028, 0.25], ["O", "12k", 0.1681, 0.3362, 0.5798]], "relaxed_in": "r²SCAN", "starting_structure": "a guess, made by putting other elements into another crystal's structure, and relaxing or resizing it with learned potentials"}, "values": {"magnetic_order": "ferromagnetic", "kind_of_order_is_decided_in_this_method": true, "net_moment_μB_per_formula_unit": 8.0, "magnetisation_T": 0.46, "site_moments_μB": {"Fe": 3.8, "Ir": 0.73, "O1": 0.13, "O2": 0.24}, "spin_polarisation_at_fermi_level_percent": -100, "whole_band_gap_of_the_insulating_spin_eV": 2.76, "with_spin_orbit": {"sizes_of_spin_moments_μB": {"Fe": 3.8, "Ir": 0.64, "O": {"from": 0.11, "to": 0.22}}, "net_spin_moment_μB_per_formula_unit": 7.61}, "without_it_on_the_same_k_points": {"sizes_of_spin_moments_μB": {"Fe": 3.8, "Ir": 0.73, "O": {"from": 0.13, "to": 0.24}}, "net_spin_moment_μB_per_formula_unit": 8.0}, "list_of_orders": [{"order": "parallel spins", "energy_meV_per_magnetic_atom": 0}, {"order": "spins opposed in none of the Ir–Ir pairs at 2.68 Å, 1/3 of the Fe–Ir pairs at 3.99 Å and 1/3 of the Ir–Ir pairs at 5.54 Å", "energy_meV_per_magnetic_atom": 19.0}, {"order": "spins opposed in none of the Ir–Ir pairs at 2.68 Å, 1/3 of the Fe–Ir pairs at 3.99 Å and 2/3 of the Ir–Ir pairs at 5.54 Å", "energy_meV_per_magnetic_atom": 21}, {"order": "Fe opposed to Ir (spins opposed in none of the Ir–Ir pairs at 2.68 Å, all of the Fe–Ir pairs at 3.99 Å and none of the Ir–Ir pairs at 5.54 Å) (0.6 μB on Ir)", "energy_meV_per_magnetic_atom": 50}]}, "ground_state": {"method": "r²SCAN", "program": "The DFT code, and the DFT code for spin–orbit coupling, in r²SCAN's locally collinear form", "energy_above_hull_meV_per_atom": 0}, "notes_on_the_results": {"notes": ["By their coarse meshes of k-points, the list's energies can be several meV off.", "The polarisation is averaged over about 0.1 eV, and is negative since it favours the minority spin.", "The pairs that O bridges at over 140° are Fe–O–Ir at 3.99 Å (179°).", "This is the lowest state found from 14 collinear starts. The list's distances and energies, per Fe or Ir atom, are from rougher runs with fewer k-points, on the structure relaxed from parallel spins. With the two compared states relaxed and with the full k-points, the best other state (spins opposed in none of the Ir–Ir pairs at 2.68 Å, 1/3 of Fe–Ir at 3.99 Å and 2/3 of Ir–Ir at 5.54 Å) lies 18.9 meV per Fe or Ir atom higher. The list leaves out further states, from +28 up.", "The Ir ions lie on a symmetry axis and, by a rough count from the net moment, may have their d level partly filled. Uniform strains that split it led to no clearly lower state, but no run started from a Jahn–Teller distortion that alternates from ion to ion. So r²SCAN could have missed a gap that needs such a distortion, or an order of the orbitals or charges.", "It is a half-metal, with its gap in the majority spin.", "Spin–orbit coupling takes the ground state's density of states at the Fermi level from 0.24 to 0.31 per eV per atom.", "With spin–orbit coupling, Ir's spin density can point many ways within each atom, and r²SCAN has no unique form for that. The run with it takes the locally collinear form, which follows the spin's direction at each point. The gap and Ir's spin can depend strongly on that choice, and on the code. The projected form, which is the DFT code's default and takes only the spin along one axis, tends to give narrower gaps, and the multicollinear form wider ones. None is known to be the most accurate.", "The integral of the spin density's size, whatever its direction, is 7.74 μB per formula unit with the coupling and 8.13 without it."]}}